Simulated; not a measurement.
{"formula": "Sr3AgSbO6", "space_group": "R-3c", "property": "infrared spectrum", "method": {"name": "r²SCAN, from the harmonic vibrations at Γ and the Born charges", "program": "dft", "known_error": "In our tests of r²SCAN on 200 measured infrared and Raman lines of 41 crystals, half of the frequencies were within 1.6% and nine in ten within 7%, soft ones worst, but no intensity was compared with a measurement."}, "notes": ["By symmetry, the optical modes are 4A1g + 10Eg, seen in Raman spectra alone; 6A2u + 11Eu, seen in infrared spectra alone; and 5A1u + 6A2g, seen in neither.", "Only a few kinds of bond are examined in naming a mode's motion, so it may also stretch others.", "The lines are at their harmonic, transverse frequencies. Stability away from Γ wasn't calculated. Intensities are areas, averaged over directions and for a mole of the formula as it's written. A relative one has the largest as 100, and is null where symmetry forbids the line. Brackets give the direction of the field that is absorbed. Only the main shares of the kinetic energy are given.", "The values leave out spin–orbit coupling.", "The remaining notes are on the crystal's structure and ground state.", "r²SCAN puts Cu's and Ag's filled d levels too high, so such a compound's gap is typically 0.8 to 1.5 eV too narrow, and can close."], "caution": "Some of these results are doubtful; see the notes after them.", "structure": {"cell": {"a": 9.722, "c": 11.971}, "sites": [["Ag", "6a", 0, 0, 0.25], ["Sr", "18e", 0.348, 0, 0.25], ["Sb", "6b", 0, 0, 0], ["O", "36f", 0.0246, 0.1811, 0.4048]], "relaxed_in": "r²SCAN", "starting_structure": "a guess, made by putting other elements into another crystal's structure, and relaxing or resizing it with learned potentials"}, "values": {"infrared_active_lines": 17, "strongest_line_cm-1": 333, "its_intensity_km_per_mol": 1420, "total_intensity_km_per_mol": 6470, "highest_polar_longitudinal_frequency_cm-1": 620, "lines": [{"frequency_cm-1": 51, "symmetry": "Eg", "relative_intensity": null, "raman_active": true, "kinetic_energy": "Ag 93%"}, {"frequency_cm-1": 59, "symmetry": "Eu (⊥ c)", "relative_intensity": 2, "raman_active": false, "kinetic_energy": "Ag 72%"}, {"frequency_cm-1": 95, "symmetry": "Eu (⊥ c)", "relative_intensity": 4, "raman_active": false, "kinetic_energy": "Sr 86%"}, {"frequency_cm-1": 102, "symmetry": "A2u (∥ c)", "relative_intensity": 3, "raman_active": false, "kinetic_energy": "Sr 69%"}, {"frequency_cm-1": 105, "symmetry": "A1g", "relative_intensity": null, "raman_active": true, "kinetic_energy": "Sr 99%"}, {"frequency_cm-1": 116, "symmetry": "A2g", "relative_intensity": null, "raman_active": false, "kinetic_energy": "Sr 87%"}, {"frequency_cm-1": 120, "symmetry": "Eg", "relative_intensity": null, "raman_active": true, "kinetic_energy": "Sr 97%"}, {"frequency_cm-1": 124, "symmetry": "A1u", "relative_intensity": null, "raman_active": false, "kinetic_energy": "Sr 70%, Sb 24%"}, {"frequency_cm-1": 134, "symmetry": "Eu (⊥ c)", "relative_intensity": 5, "raman_active": false, "kinetic_energy": "Sr 60%, Sb 30%"}, {"frequency_cm-1": 138, "symmetry": "A2u (∥ c)", "relative_intensity": 1, "raman_active": false, "kinetic_energy": "Sr 68%, Ag 28%"}, {"frequency_cm-1": 150, "symmetry": "A2g", "relative_intensity": null, "raman_active": false, "kinetic_energy": "Ag 60%, Sr 31%", "motion": "stretches Ag–Sb"}, {"frequency_cm-1": 153, "symmetry": "Eg", "relative_intensity": null, "raman_active": true, "kinetic_energy": "Sr 87%"}, {"frequency_cm-1": 164, "symmetry": "Eg", "relative_intensity": null, "raman_active": true, "kinetic_energy": "Sr 89%"}, {"frequency_cm-1": 165, "symmetry": "A2g", "relative_intensity": null, "raman_active": false, "kinetic_energy": "O 78%, Ag 19%", "motion": "turns SbO₆ groups"}, {"frequency_cm-1": 167, "symmetry": "Eu (⊥ c)", "relative_intensity": 20, "raman_active": false, "kinetic_energy": "Sb 48%, O 26%, Sr 26%", "motion": "shifts SbO₆ groups"}, {"frequency_cm-1": 184, "symmetry": "A1u", "relative_intensity": null, "raman_active": false, "kinetic_energy": "Sb 51%, Sr 28%, O 21%", "motion": "shifts SbO₆ groups"}, {"frequency_cm-1": 192, "symmetry": "Eg", "relative_intensity": null, "raman_active": true, "kinetic_energy": "O 90%", "motion": "turns SbO₆ groups"}, {"frequency_cm-1": 194, "symmetry": "Eu (⊥ c)", "relative_intensity": 57, "raman_active": false, "kinetic_energy": "Sr 65%, O 23%"}, {"frequency_cm-1": 196, "symmetry": "A2g", "relative_intensity": null, "raman_active": false, "kinetic_energy": "Sr 78%"}, {"frequency_cm-1": 209, "symmetry": "Eg", "relative_intensity": null, "raman_active": true, "kinetic_energy": "O 88%", "motion": "turns SbO₆ groups"}, {"frequency_cm-1": 212, "symmetry": "A2u (∥ c)", "relative_intensity": 24, "raman_active": false, "kinetic_energy": "Ag 41%, Sb 31%, O 17%", "motion": "stretches Ag–Sb"}, {"frequency_cm-1": 218, "symmetry": "A1g", "relative_intensity": null, "raman_active": true, "kinetic_energy": "O 99%", "motion": "turns SbO₆ groups"}, {"frequency_cm-1": 254, "symmetry": "A2u (∥ c)", "relative_intensity": 0, "raman_active": false, "kinetic_energy": "O 94%", "motion": "bends SbO₆ groups"}, {"frequency_cm-1": 258, "symmetry": "Eu (⊥ c)", "relative_intensity": 0, "raman_active": false, "kinetic_energy": "O 98%", "motion": "bends SbO₆ groups"}, {"frequency_cm-1": 300, "symmetry": "Eu (⊥ c)", "relative_intensity": 8, "raman_active": false, "kinetic_energy": "O 89%", "motion": "bends SbO₆ groups"}, {"frequency_cm-1": 307, "symmetry": "A1u", "relative_intensity": null, "raman_active": false, "kinetic_energy": "O 98%", "motion": "bends SbO₆ groups"}, {"frequency_cm-1": 333, "symmetry": "A2u (∥ c)", "relative_intensity": 100, "raman_active": false, "kinetic_energy": "O 75%, Sb 24%", "motion": "bends SbO₆ groups"}, {"frequency_cm-1": 357, "symmetry": "Eu (⊥ c)", "relative_intensity": 98, "raman_active": false, "kinetic_energy": "O 70%, Sb 28%", "motion": "bends SbO₆ groups"}, {"frequency_cm-1": 371, "symmetry": "Eg", "relative_intensity": null, "raman_active": true, "kinetic_energy": "O 100%", "motion": "bends SbO₆ groups"}, {"frequency_cm-1": 378, "symmetry": "A2g", "relative_intensity": null, "raman_active": false, "kinetic_energy": "O 98%", "motion": "bends SbO₆ groups"}, {"frequency_cm-1": 392, "symmetry": "Eg", "relative_intensity": null, "raman_active": true, "kinetic_energy": "O 100%", "motion": "bends SbO₆ groups"}, {"frequency_cm-1": 410, "symmetry": "Eu (⊥ c)", "relative_intensity": 18, "raman_active": false, "kinetic_energy": "O 78%, Sb 19%", "motion": "bends SbO₆ groups"}, {"frequency_cm-1": 427, "symmetry": "A1u", "relative_intensity": null, "raman_active": false, "kinetic_energy": "O 84%, Sb 15%", "motion": "bends SbO₆ groups"}, {"frequency_cm-1": 435, "symmetry": "A1g", "relative_intensity": null, "raman_active": true, "kinetic_energy": "O 100%", "motion": "bends SbO₆ groups"}, {"frequency_cm-1": 505, "symmetry": "Eg", "relative_intensity": null, "raman_active": true, "kinetic_energy": "O 100%", "motion": "stretches Sb–O antisymmetrically"}, {"frequency_cm-1": 531, "symmetry": "A2u (∥ c)", "relative_intensity": 46, "raman_active": false, "kinetic_energy": "O 90%", "motion": "stretches Sb–O antisymmetrically"}, {"frequency_cm-1": 538, "symmetry": "Eu (⊥ c)", "relative_intensity": 21, "raman_active": false, "kinetic_energy": "O 92%", "motion": "stretches Sb–O antisymmetrically"}, {"frequency_cm-1": 540, "symmetry": "Eg", "relative_intensity": null, "raman_active": true, "kinetic_energy": "O 100%", "motion": "stretches Sb–O antisymmetrically"}, {"frequency_cm-1": 561, "symmetry": "A1u", "relative_intensity": null, "raman_active": false, "kinetic_energy": "O 91%", "motion": "stretches Sb–O antisymmetrically"}, {"frequency_cm-1": 564, "symmetry": "Eu (⊥ c)", "relative_intensity": 47, "raman_active": false, "kinetic_energy": "O 90%", "motion": "stretches Sb–O antisymmetrically"}, {"frequency_cm-1": 626, "symmetry": "A2g", "relative_intensity": null, "raman_active": false, "kinetic_energy": "O 100%", "motion": "stretches Sb–O symmetrically"}, {"frequency_cm-1": 630, "symmetry": "A1g", "relative_intensity": null, "raman_active": true, "kinetic_energy": "O 100%", "motion": "stretches Sb–O symmetrically"}]}, "ground_state": {"method": "r²SCAN", "program": "dft", "energy_above_hull_meV_per_atom": 0, "magnetic_order": "none"}, "notes_on_the_results": {"notes": ["The second strongest line, at 357 cm⁻¹, is 98% as strong as the strongest, so a small error could make them change places.", "The Born charges, as means over directions and each element's atoms, are 1.12 for Ag, 2.54 for Sr, 4.29 for Sb and −2.17 for O. A line's dipole needn't follow from the mean Born charges, since their principal values run from 0.68 to 2.01 for Ag and from −2.66 to −1.77 for O."]}, "run_times": {"this_property": ["r²SCAN DFPT Γ-point phonons, permittivity and Born charges with their ground state (22 atoms, 54 k-points, further k-points of its own for the field's response): 75 s on 16 vCPUs (AMD EPYC)."]}}